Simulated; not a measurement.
{"series": "Thermal ALD from Ru(EtCp)2 and O2 and then H2", "what_changes": "the film or its face", "about": "These values are gathered from the members' own records, and the series may have further members that aren't given here. A pair of members is compared in the methods that have both. The methods disagree on it if two put it in opposite orders, each by more than any stated margin, and it's otherwise too close to tell if one is within that margin. Signs are counted likewise. A percentage is null where the mean size is within the margin. Agreement between methods doesn't show that they're right.", "quantities": [{"quantity": "the lowest temperature at which the film grows, limited or not, in K", "methods_and_checks": ["Our own mean-field simulations of thermal ALD on one face of the film, every 25 °C from 50 to 650 °C, with rate constants from plane-wave DFT: rev-vdW-DF2's structures and vibrations, and each functional's single points. Doses are 10 Pa of the precursor for 2 s and 100 Pa of each co-reactant for 10 s. optB88-vdW is close kin to rev-vdW-DF2, and RPBE has no dispersion, which can give a molecule a false barrier to landing. The model has only the film's own surface and buries free carbon only where a quantity says so, so it can miss the decomposition that ends a real window. It assumes that by-products never return, so that an uphill cycle can run, that a dose of Si or B limits itself, and that just one layer of a compound film can react in a cycle, and mixes freely. It also assumes that H and a co-reactant's own species don't crowd the precursor's, though in DFT's layers they do. Many windows rest on that, so a note gives rev-vdW-DF2's value with shared crowding where it differs. Each cycle has its own list of steps, whose choice can change a carbon-bearing precursor's growth hundreds of times, and decide whether there is any. A full layer can jam, since a step's products need their whole size in it, which can give a false lack of growth. Growth can be very sensitive to those sizes: making one residue 7% smaller cut one cycle's a hundredfold, and giving fragments that differ only in H their own sizes, in place of one, moved some onsets by over 200 K, in several functionals alike. Growth counts as the film's where it's near its composition, the precursor doesn't go on depositing with its residues, and no one foreign solid stays favoured, with over one atom a nm² of its foreign elements on the face, through all the doses (in unlimited growth, the precursor's) of the last cycle, or of most of the last ones where they swing. One usually is after some dose, so a real film may be impure. Growth doesn't count as self-limited where a longer dose of the precursor, or of a co-reactant with Al or Zn, was found to raise the deposit steeply, to several layers. All four functionals put every checked deposition from a halide, a carbonyl or RuO4 too far uphill, by about half of its enthalpy's mean size, so a lack of growth, or etching, may be false even where they agree. This model missed our pass mark against published processes (70% of each outcome right, and temperatures within 50 K, better than guessing their median and 75% in order). So did an earlier version, whose cases guided its changes. It ran at its own doses, on flat faces, and is fitted to no case, but wasn't built blind to any. Growth counted, self-limited or not, at any temperature that the paper tried, unless one foreign solid stayed favoured. The figures are rev-vdW-DF2's. Its new cases are too few for a pass. Of 6 processes that grew the metal, it grew it in 3, but all of those are just old cases with one more dose. In 6 that grew an oxide or a nitride, it grew no metal, but nothing else either. For 7 precursors, its temperatures of decomposition were a mean 219 K from the published ones (42% of the absolute temperature; +162 K with its sign), or 120 K (23%; +40 K) if their carbon can become graphite, against 85 K for guessing their median. Many of the published ones are only upper bounds, and one is disputed. On the old cases, which are no test of the changes, it grew the metal in 19 of the 24 that did (RPBE in 4, and rev-vdW-DF2 in 2 if every adsorbate crowds every other), and wrongly in 3 of the 11 that didn't. It was off by 78 K (16%; +58 K) in 18 lowest reported temperatures of growth, against 47 K for guessing, and by 267 K (50%; +255 K) in 8 of decomposition, or 126 K (24%; +37 K) with graphite, against 86 K. Temperatures outside 50 to 650 °C count as those ends, and without graphite 9 of the 15 precursors didn't decompose below 650 °C. Most of the processes that grew the metal burn the ligands of Ru, Rh or Ir, and none confirms the model's growth from a chloride, or of a silicide or an aluminide. The model also missed our pass mark on published processes for Co, Cu, Ni, Pt, W and four nitrides, with no silicide or aluminide among them. They were listed beforehand, but the model was then changed after runs on closely related cycles, and a few weren't calculated. In rev-vdW-DF2 it grew the metal in 13 of 15 that did (7 if every adsorbate crowds every other, and 4 in RPBE), though two of those were only a Cu precursor's own decomposition. The count stayed at 13 until more of nitrogen's steps were added, which made it 14, but that came after these results had been seen, so the gain is no test. It grew the metal in just 2 of 12 more that had been set aside as poorer tests. It grew a conducting nitride in 2 of 10 that did, and only from 450 °C. Of 28 that gave an oxide, another nitride or nothing, it wrongly grew the conductor in 11 (4 with that crowding), and nothing in 14. With O₂ or O₃ as the only co-reactant, all 12 processes of Co, Cu, Ni and W really gave oxides, but it gave the metal in 7. It was off by a mean 122 K (23% of the absolute temperature; +89 K with its sign) in 11 lowest reported temperatures of growth, most of all on the nitrides, against 79 K for guessing their median. In 11 temperatures of decomposition, many only bounds and none on Cu or Ni, it was off by 264 K (51%; +264 K), or 135 K (26%; +84 K) with graphite, against 66 K. Those figures count as 650 °C the 2 that didn't grow below that, and the 7 that didn't decompose (1 with graphite)."], "members": [{"member": "Ru(0001)", "note": "None up to 923 K in RPBE. With shared crowding, 798 K. At 300 °C rev-vdW-DF2 favours solid C after Ru(EtCp)2, by 0.58 eV an atom; and RuO2 after O2, by 0.68 eV an atom. The model keeps such atoms on top, for another dose to remove, so a real film may be less pure, or that solid. The precursor's carbon has no sink in the model's main runs, so any that stays shuts the face, and limits the growth by assumption. A lack of deposition by the precursor alone, or a window's upper end, is therefore no sign that it's stable. In the other limit, if its carbon can also become graphite with no barrier, which may be too easy, the precursor alone first goes on depositing at 250 °C in rev-vdW-DF2. Only bare C atoms and chains become graphite, so any other fragments can jam the face, and delay that by over 100 K. RuO2 leaves as fast as its vapour pressure in the model allows at 500 °C in RPBE. That rate is an upper bound, and the pressure can be several powers of ten off, so any etching, onset or end of growth there is unsure. Up to 400 °C the film is etched as RuO4 in only some functionals (350 to 400 °C in RPBE), so that may be their error.", "rev-vdW-DF2": 448.0, "r²SCAN+rVV10": 473.0, "optB88-vdW": 448.0}, {"member": "Ru(10-11)", "note": "None up to 923 K in RPBE. With shared crowding, 623 K. At 300 °C rev-vdW-DF2 favours solid C after Ru(EtCp)2, by 0.47 eV an atom; and RuO2 after O2, by 0.68 eV an atom. The model keeps such atoms on top, for another dose to remove, so a real film may be less pure, or that solid. The precursor's carbon has no sink in the model's main runs, so any that stays shuts the face, and limits the growth by assumption. A lack of deposition by the precursor alone, or a window's upper end, is therefore no sign that it's stable. In the other limit, if its carbon can also become graphite with no barrier, which may be too easy, the precursor alone first goes on depositing at 325 °C in rev-vdW-DF2. Only bare C atoms and chains become graphite, so any other fragments can jam the face, and delay that by over 100 K. RuO3 leaves as fast as its vapour pressure in the model allows at 625 to 650 °C in r²SCAN+rVV10. That rate is an upper bound, and the pressure can be several powers of ten off, so any etching, onset or end of growth there is unsure. Up to 400 °C the film is etched as RuO4 in only some functionals (325 to 400 °C in RPBE), so that may be their error. Near or below the simulated amounts of O*, DFT's layers rebuild the face or react, so their saturation is unsure, and a real face may go on reacting.", "rev-vdW-DF2": 448.0, "r²SCAN+rVV10": 473.0, "optB88-vdW": 473.0}, {"member": "Ru(10-15)", "note": "None up to 923 K in RPBE. With shared crowding, 573 K. At 300 °C rev-vdW-DF2 favours solid C after Ru(EtCp)2, by 0.49 eV an atom; and RuO2 after O2, by 0.68 eV an atom. The model keeps such atoms on top, for another dose to remove, so a real film may be less pure, or that solid. In the model all sites are alike, and each fragment and top has the best place that was found, so on this face every site can act as the step's edge, and the terraces have no paths of their own. As the precursor lands, a ligand already lets go of much of its hold on the metal, so its binding includes that, and its first barriers aren't those of the whole molecule. Whether a search finds such a form is partly chance, and can make similar precursors' binding differ by over 2 eV. The precursor's carbon has no sink in the model's main runs, so any that stays shuts the face, and limits the growth by assumption. A lack of deposition by the precursor alone, or a window's upper end, is therefore no sign that it's stable. In the other limit, if its carbon can also become graphite with no barrier, which may be too easy, the precursor alone first goes on depositing at 300 °C in rev-vdW-DF2. Only bare C atoms and chains become graphite, so any other fragments can jam the face, and delay that by over 100 K. RuO2 or RuO3 leaves as fast as its vapour pressure in the model allows at 550 to 650 °C in rev-vdW-DF2; 600 to 650 °C in r²SCAN+rVV10; 525 to 650 °C in optB88-vdW; 400 to 575 °C in RPBE. That rate is an upper bound, and the pressure can be several powers of ten off, so any etching, onset or end of growth there is unsure. Up to 400 °C the film is etched as RuO4 in only some functionals (200 to 400 °C in RPBE), so that may be their error.", "rev-vdW-DF2": 448.0, "r²SCAN+rVV10": 473.0, "optB88-vdW": 448.0}], "agreement": {"margin": 25.0, "all methods": {"on_each_member's_sign": {"agree": 3, "disagree": 0}, "on_each_pair's_order": {"agree": 0, "disagree": 0, "too_close_to_tell": 3}}, "r²SCAN+rVV10 against rev-vdW-DF2": {"on_each_member's_sign": {"agree": 3, "disagree": 0}, "on_each_pair's_order": {"agree": 0, "disagree": 0, "too_close_to_tell": 3}, "mean_difference": 25.0, "mean_absolute_difference_as_percent_of_the_mean_size": 5.6, "mean_absolute_difference_in_changes_between_members_as_percent_of_their_mean_size": null}, "optB88-vdW against rev-vdW-DF2": {"on_each_member's_sign": {"agree": 3, "disagree": 0}, "on_each_pair's_order": {"agree": 0, "disagree": 0, "too_close_to_tell": 3}, "mean_difference": 8.33, "mean_absolute_difference_as_percent_of_the_mean_size": 1.9, "mean_absolute_difference_in_changes_between_members_as_percent_of_their_mean_size": null}}}, {"quantity": "the lowest temperature at which one dose of the precursor by itself leaves a C atom a nm² in broken ligands, in K", "methods_and_checks": ["Our own mean-field simulations of thermal ALD on one face of the film, every 25 °C from 50 to 650 °C, with rate constants from plane-wave DFT: rev-vdW-DF2's structures and vibrations, and each functional's single points. Doses are 10 Pa of the precursor for 2 s and 100 Pa of each co-reactant for 10 s. optB88-vdW is close kin to rev-vdW-DF2, and RPBE has no dispersion, which can give a molecule a false barrier to landing. The model has only the film's own surface and buries free carbon only where a quantity says so, so it can miss the decomposition that ends a real window. It assumes that by-products never return, so that an uphill cycle can run, that a dose of Si or B limits itself, and that just one layer of a compound film can react in a cycle, and mixes freely. It also assumes that H and a co-reactant's own species don't crowd the precursor's, though in DFT's layers they do. Many windows rest on that, so a note gives rev-vdW-DF2's value with shared crowding where it differs. Each cycle has its own list of steps, whose choice can change a carbon-bearing precursor's growth hundreds of times, and decide whether there is any. A full layer can jam, since a step's products need their whole size in it, which can give a false lack of growth. Growth can be very sensitive to those sizes: making one residue 7% smaller cut one cycle's a hundredfold, and giving fragments that differ only in H their own sizes, in place of one, moved some onsets by over 200 K, in several functionals alike. Growth counts as the film's where it's near its composition, the precursor doesn't go on depositing with its residues, and no one foreign solid stays favoured, with over one atom a nm² of its foreign elements on the face, through all the doses (in unlimited growth, the precursor's) of the last cycle, or of most of the last ones where they swing. One usually is after some dose, so a real film may be impure. Growth doesn't count as self-limited where a longer dose of the precursor, or of a co-reactant with Al or Zn, was found to raise the deposit steeply, to several layers. All four functionals put every checked deposition from a halide, a carbonyl or RuO4 too far uphill, by about half of its enthalpy's mean size, so a lack of growth, or etching, may be false even where they agree. This model missed our pass mark against published processes (70% of each outcome right, and temperatures within 50 K, better than guessing their median and 75% in order). So did an earlier version, whose cases guided its changes. It ran at its own doses, on flat faces, and is fitted to no case, but wasn't built blind to any. Growth counted, self-limited or not, at any temperature that the paper tried, unless one foreign solid stayed favoured. The figures are rev-vdW-DF2's. Its new cases are too few for a pass. Of 6 processes that grew the metal, it grew it in 3, but all of those are just old cases with one more dose. In 6 that grew an oxide or a nitride, it grew no metal, but nothing else either. For 7 precursors, its temperatures of decomposition were a mean 219 K from the published ones (42% of the absolute temperature; +162 K with its sign), or 120 K (23%; +40 K) if their carbon can become graphite, against 85 K for guessing their median. Many of the published ones are only upper bounds, and one is disputed. On the old cases, which are no test of the changes, it grew the metal in 19 of the 24 that did (RPBE in 4, and rev-vdW-DF2 in 2 if every adsorbate crowds every other), and wrongly in 3 of the 11 that didn't. It was off by 78 K (16%; +58 K) in 18 lowest reported temperatures of growth, against 47 K for guessing, and by 267 K (50%; +255 K) in 8 of decomposition, or 126 K (24%; +37 K) with graphite, against 86 K. Temperatures outside 50 to 650 °C count as those ends, and without graphite 9 of the 15 precursors didn't decompose below 650 °C. Most of the processes that grew the metal burn the ligands of Ru, Rh or Ir, and none confirms the model's growth from a chloride, or of a silicide or an aluminide. The model also missed our pass mark on published processes for Co, Cu, Ni, Pt, W and four nitrides, with no silicide or aluminide among them. They were listed beforehand, but the model was then changed after runs on closely related cycles, and a few weren't calculated. In rev-vdW-DF2 it grew the metal in 13 of 15 that did (7 if every adsorbate crowds every other, and 4 in RPBE), though two of those were only a Cu precursor's own decomposition. The count stayed at 13 until more of nitrogen's steps were added, which made it 14, but that came after these results had been seen, so the gain is no test. It grew the metal in just 2 of 12 more that had been set aside as poorer tests. It grew a conducting nitride in 2 of 10 that did, and only from 450 °C. Of 28 that gave an oxide, another nitride or nothing, it wrongly grew the conductor in 11 (4 with that crowding), and nothing in 14. With O₂ or O₃ as the only co-reactant, all 12 processes of Co, Cu, Ni and W really gave oxides, but it gave the metal in 7. It was off by a mean 122 K (23% of the absolute temperature; +89 K with its sign) in 11 lowest reported temperatures of growth, most of all on the nitrides, against 79 K for guessing their median. In 11 temperatures of decomposition, many only bounds and none on Cu or Ni, it was off by 264 K (51%; +264 K), or 135 K (26%; +84 K) with graphite, against 66 K. Those figures count as 650 °C the 2 that didn't grow below that, and the 7 that didn't decompose (1 with graphite)."], "members": [{"member": "Ru(0001)", "note": "None up to 923 K in RPBE. Perhaps lower in rev-vdW-DF2, r²SCAN+rVV10 and optB88-vdW. The precursor's carbon has no sink in the model's main runs, so any that stays shuts the face, and limits the growth by assumption. A lack of deposition by the precursor alone, or a window's upper end, is therefore no sign that it's stable. In the other limit, if its carbon can also become graphite with no barrier, which may be too easy, the precursor alone first goes on depositing at 250 °C in rev-vdW-DF2. Only bare C atoms and chains become graphite, so any other fragments can jam the face, and delay that by over 100 K.", "rev-vdW-DF2": 323.0, "r²SCAN+rVV10": 323.0, "optB88-vdW": 323.0}, {"member": "Ru(10-11)", "note": "None up to 923 K in RPBE. Perhaps lower in rev-vdW-DF2, r²SCAN+rVV10 and optB88-vdW. The precursor's carbon has no sink in the model's main runs, so any that stays shuts the face, and limits the growth by assumption. A lack of deposition by the precursor alone, or a window's upper end, is therefore no sign that it's stable. In the other limit, if its carbon can also become graphite with no barrier, which may be too easy, the precursor alone first goes on depositing at 325 °C in rev-vdW-DF2. Only bare C atoms and chains become graphite, so any other fragments can jam the face, and delay that by over 100 K.", "rev-vdW-DF2": 323.0, "r²SCAN+rVV10": 323.0, "optB88-vdW": 323.0}, {"member": "Ru(10-15)", "note": "Perhaps lower in rev-vdW-DF2, r²SCAN+rVV10 and optB88-vdW. In the model all sites are alike, and each fragment and top has the best place that was found, so on this face every site can act as the step's edge, and the terraces have no paths of their own. As the precursor lands, a ligand already lets go of much of its hold on the metal, so its binding includes that, and its first barriers aren't those of the whole molecule. Whether a search finds such a form is partly chance, and can make similar precursors' binding differ by over 2 eV. The precursor's carbon has no sink in the model's main runs, so any that stays shuts the face, and limits the growth by assumption. A lack of deposition by the precursor alone, or a window's upper end, is therefore no sign that it's stable. In the other limit, if its carbon can also become graphite with no barrier, which may be too easy, the precursor alone first goes on depositing at 300 °C in rev-vdW-DF2. Only bare C atoms and chains become graphite, so any other fragments can jam the face, and delay that by over 100 K.", "rev-vdW-DF2": 323.0, "r²SCAN+rVV10": 323.0, "optB88-vdW": 323.0, "RPBE": 548.0}], "agreement": {"margin": 25.0, "all methods but RPBE": {"on_each_member's_sign": {"agree": 3, "disagree": 0}, "on_each_pair's_order": {"agree": 0, "disagree": 0, "too_close_to_tell": 3}}, "all methods": {"on_each_member's_sign": {"agree": 3, "disagree": 0}, "on_each_pair's_order": {"agree": 0, "disagree": 0, "too_close_to_tell": 3}}, "r²SCAN+rVV10 against rev-vdW-DF2": {"on_each_member's_sign": {"agree": 3, "disagree": 0}, "on_each_pair's_order": {"agree": 0, "disagree": 0, "too_close_to_tell": 3}, "mean_difference": 0.0, "mean_absolute_difference_as_percent_of_the_mean_size": 0.0, "mean_absolute_difference_in_changes_between_members_as_percent_of_their_mean_size": null}, "optB88-vdW against rev-vdW-DF2": {"on_each_member's_sign": {"agree": 3, "disagree": 0}, "on_each_pair's_order": {"agree": 0, "disagree": 0, "too_close_to_tell": 3}, "mean_difference": 0.0, "mean_absolute_difference_as_percent_of_the_mean_size": 0.0, "mean_absolute_difference_in_changes_between_members_as_percent_of_their_mean_size": null}}}, {"quantity": "the lowest temperature at which the precursor by itself goes on depositing if its carbon can also become graphite with no barrier, in K", "methods_and_checks": ["Our own mean-field simulations of thermal ALD on one face of the film, every 25 °C from 50 to 650 °C, with rate constants from plane-wave DFT: rev-vdW-DF2's structures and vibrations, and each functional's single points. Doses are 10 Pa of the precursor for 2 s and 100 Pa of each co-reactant for 10 s. optB88-vdW is close kin to rev-vdW-DF2, and RPBE has no dispersion, which can give a molecule a false barrier to landing. The model has only the film's own surface and buries free carbon only where a quantity says so, so it can miss the decomposition that ends a real window. It assumes that by-products never return, so that an uphill cycle can run, that a dose of Si or B limits itself, and that just one layer of a compound film can react in a cycle, and mixes freely. It also assumes that H and a co-reactant's own species don't crowd the precursor's, though in DFT's layers they do. Many windows rest on that, so a note gives rev-vdW-DF2's value with shared crowding where it differs. Each cycle has its own list of steps, whose choice can change a carbon-bearing precursor's growth hundreds of times, and decide whether there is any. A full layer can jam, since a step's products need their whole size in it, which can give a false lack of growth. Growth can be very sensitive to those sizes: making one residue 7% smaller cut one cycle's a hundredfold, and giving fragments that differ only in H their own sizes, in place of one, moved some onsets by over 200 K, in several functionals alike. Growth counts as the film's where it's near its composition, the precursor doesn't go on depositing with its residues, and no one foreign solid stays favoured, with over one atom a nm² of its foreign elements on the face, through all the doses (in unlimited growth, the precursor's) of the last cycle, or of most of the last ones where they swing. One usually is after some dose, so a real film may be impure. Growth doesn't count as self-limited where a longer dose of the precursor, or of a co-reactant with Al or Zn, was found to raise the deposit steeply, to several layers. All four functionals put every checked deposition from a halide, a carbonyl or RuO4 too far uphill, by about half of its enthalpy's mean size, so a lack of growth, or etching, may be false even where they agree. This model missed our pass mark against published processes (70% of each outcome right, and temperatures within 50 K, better than guessing their median and 75% in order). So did an earlier version, whose cases guided its changes. It ran at its own doses, on flat faces, and is fitted to no case, but wasn't built blind to any. Growth counted, self-limited or not, at any temperature that the paper tried, unless one foreign solid stayed favoured. The figures are rev-vdW-DF2's. Its new cases are too few for a pass. Of 6 processes that grew the metal, it grew it in 3, but all of those are just old cases with one more dose. In 6 that grew an oxide or a nitride, it grew no metal, but nothing else either. For 7 precursors, its temperatures of decomposition were a mean 219 K from the published ones (42% of the absolute temperature; +162 K with its sign), or 120 K (23%; +40 K) if their carbon can become graphite, against 85 K for guessing their median. Many of the published ones are only upper bounds, and one is disputed. On the old cases, which are no test of the changes, it grew the metal in 19 of the 24 that did (RPBE in 4, and rev-vdW-DF2 in 2 if every adsorbate crowds every other), and wrongly in 3 of the 11 that didn't. It was off by 78 K (16%; +58 K) in 18 lowest reported temperatures of growth, against 47 K for guessing, and by 267 K (50%; +255 K) in 8 of decomposition, or 126 K (24%; +37 K) with graphite, against 86 K. Temperatures outside 50 to 650 °C count as those ends, and without graphite 9 of the 15 precursors didn't decompose below 650 °C. Most of the processes that grew the metal burn the ligands of Ru, Rh or Ir, and none confirms the model's growth from a chloride, or of a silicide or an aluminide. The model also missed our pass mark on published processes for Co, Cu, Ni, Pt, W and four nitrides, with no silicide or aluminide among them. They were listed beforehand, but the model was then changed after runs on closely related cycles, and a few weren't calculated. In rev-vdW-DF2 it grew the metal in 13 of 15 that did (7 if every adsorbate crowds every other, and 4 in RPBE), though two of those were only a Cu precursor's own decomposition. The count stayed at 13 until more of nitrogen's steps were added, which made it 14, but that came after these results had been seen, so the gain is no test. It grew the metal in just 2 of 12 more that had been set aside as poorer tests. It grew a conducting nitride in 2 of 10 that did, and only from 450 °C. Of 28 that gave an oxide, another nitride or nothing, it wrongly grew the conductor in 11 (4 with that crowding), and nothing in 14. With O₂ or O₃ as the only co-reactant, all 12 processes of Co, Cu, Ni and W really gave oxides, but it gave the metal in 7. It was off by a mean 122 K (23% of the absolute temperature; +89 K with its sign) in 11 lowest reported temperatures of growth, most of all on the nitrides, against 79 K for guessing their median. In 11 temperatures of decomposition, many only bounds and none on Cu or Ni, it was off by 264 K (51%; +264 K), or 135 K (26%; +84 K) with graphite, against 66 K. Those figures count as 650 °C the 2 that didn't grow below that, and the 7 that didn't decompose (1 with graphite)."], "members": [{"member": "Ru(0001)", "note": "No temperature can be given in RPBE. With shared crowding, 548 K. The precursor's carbon has no sink in the model's main runs, so any that stays shuts the face, and limits the growth by assumption. A lack of deposition by the precursor alone, or a window's upper end, is therefore no sign that it's stable. In the other limit, if its carbon can also become graphite with no barrier, which may be too easy, the precursor alone first goes on depositing at 250 °C in rev-vdW-DF2. Only bare C atoms and chains become graphite, so any other fragments can jam the face, and delay that by over 100 K.", "rev-vdW-DF2": 523.0, "r²SCAN+rVV10": 523.0, "optB88-vdW": 523.0}, {"member": "Ru(10-11)", "note": "No temperature can be given in RPBE. The precursor's carbon has no sink in the model's main runs, so any that stays shuts the face, and limits the growth by assumption. A lack of deposition by the precursor alone, or a window's upper end, is therefore no sign that it's stable. In the other limit, if its carbon can also become graphite with no barrier, which may be too easy, the precursor alone first goes on depositing at 325 °C in rev-vdW-DF2. Only bare C atoms and chains become graphite, so any other fragments can jam the face, and delay that by over 100 K.", "rev-vdW-DF2": 598.0, "r²SCAN+rVV10": 623.0, "optB88-vdW": 573.0}, {"member": "Ru(10-15)", "note": "In the model all sites are alike, and each fragment and top has the best place that was found, so on this face every site can act as the step's edge, and the terraces have no paths of their own. As the precursor lands, a ligand already lets go of much of its hold on the metal, so its binding includes that, and its first barriers aren't those of the whole molecule. Whether a search finds such a form is partly chance, and can make similar precursors' binding differ by over 2 eV. The precursor's carbon has no sink in the model's main runs, so any that stays shuts the face, and limits the growth by assumption. A lack of deposition by the precursor alone, or a window's upper end, is therefore no sign that it's stable. In the other limit, if its carbon can also become graphite with no barrier, which may be too easy, the precursor alone first goes on depositing at 300 °C in rev-vdW-DF2. Only bare C atoms and chains become graphite, so any other fragments can jam the face, and delay that by over 100 K.", "rev-vdW-DF2": 573.0, "r²SCAN+rVV10": 623.0, "optB88-vdW": 573.0, "RPBE": 773.0}], "agreement": {"margin": 25.0, "all methods but RPBE": {"on_each_member's_sign": {"agree": 3, "disagree": 0}, "on_each_pair's_order": {"agree": 2, "disagree": 0, "too_close_to_tell": 1}}, "all methods": {"on_each_member's_sign": {"agree": 3, "disagree": 0}, "on_each_pair's_order": {"agree": 2, "disagree": 0, "too_close_to_tell": 1}}, "r²SCAN+rVV10 against rev-vdW-DF2": {"on_each_member's_sign": {"agree": 3, "disagree": 0}, "on_each_pair's_order": {"agree": 2, "disagree": 0, "too_close_to_tell": 1}, "mean_difference": 25.0, "mean_absolute_difference_as_percent_of_the_mean_size": 4.4, "mean_absolute_difference_in_changes_between_members_as_percent_of_their_mean_size": 66.7}, "optB88-vdW against rev-vdW-DF2": {"on_each_member's_sign": {"agree": 3, "disagree": 0}, "on_each_pair's_order": {"agree": 2, "disagree": 0, "too_close_to_tell": 1}, "mean_difference": -8.33, "mean_absolute_difference_as_percent_of_the_mean_size": 1.5, "mean_absolute_difference_in_changes_between_members_as_percent_of_their_mean_size": 33.3}}}, {"quantity": "the width of the film's window of self-limited growth up to 400 °C, in K (25 for each temperature in it)", "methods_and_checks": ["Our own mean-field simulations of thermal ALD on one face of the film, every 25 °C from 50 to 650 °C, with rate constants from plane-wave DFT: rev-vdW-DF2's structures and vibrations, and each functional's single points. Doses are 10 Pa of the precursor for 2 s and 100 Pa of each co-reactant for 10 s. optB88-vdW is close kin to rev-vdW-DF2, and RPBE has no dispersion, which can give a molecule a false barrier to landing. The model has only the film's own surface and buries free carbon only where a quantity says so, so it can miss the decomposition that ends a real window. It assumes that by-products never return, so that an uphill cycle can run, that a dose of Si or B limits itself, and that just one layer of a compound film can react in a cycle, and mixes freely. It also assumes that H and a co-reactant's own species don't crowd the precursor's, though in DFT's layers they do. Many windows rest on that, so a note gives rev-vdW-DF2's value with shared crowding where it differs. Each cycle has its own list of steps, whose choice can change a carbon-bearing precursor's growth hundreds of times, and decide whether there is any. A full layer can jam, since a step's products need their whole size in it, which can give a false lack of growth. Growth can be very sensitive to those sizes: making one residue 7% smaller cut one cycle's a hundredfold, and giving fragments that differ only in H their own sizes, in place of one, moved some onsets by over 200 K, in several functionals alike. Growth counts as the film's where it's near its composition, the precursor doesn't go on depositing with its residues, and no one foreign solid stays favoured, with over one atom a nm² of its foreign elements on the face, through all the doses (in unlimited growth, the precursor's) of the last cycle, or of most of the last ones where they swing. One usually is after some dose, so a real film may be impure. Growth doesn't count as self-limited where a longer dose of the precursor, or of a co-reactant with Al or Zn, was found to raise the deposit steeply, to several layers. All four functionals put every checked deposition from a halide, a carbonyl or RuO4 too far uphill, by about half of its enthalpy's mean size, so a lack of growth, or etching, may be false even where they agree. This model missed our pass mark against published processes (70% of each outcome right, and temperatures within 50 K, better than guessing their median and 75% in order). So did an earlier version, whose cases guided its changes. It ran at its own doses, on flat faces, and is fitted to no case, but wasn't built blind to any. Growth counted, self-limited or not, at any temperature that the paper tried, unless one foreign solid stayed favoured. The figures are rev-vdW-DF2's. Its new cases are too few for a pass. Of 6 processes that grew the metal, it grew it in 3, but all of those are just old cases with one more dose. In 6 that grew an oxide or a nitride, it grew no metal, but nothing else either. For 7 precursors, its temperatures of decomposition were a mean 219 K from the published ones (42% of the absolute temperature; +162 K with its sign), or 120 K (23%; +40 K) if their carbon can become graphite, against 85 K for guessing their median. Many of the published ones are only upper bounds, and one is disputed. On the old cases, which are no test of the changes, it grew the metal in 19 of the 24 that did (RPBE in 4, and rev-vdW-DF2 in 2 if every adsorbate crowds every other), and wrongly in 3 of the 11 that didn't. It was off by 78 K (16%; +58 K) in 18 lowest reported temperatures of growth, against 47 K for guessing, and by 267 K (50%; +255 K) in 8 of decomposition, or 126 K (24%; +37 K) with graphite, against 86 K. Temperatures outside 50 to 650 °C count as those ends, and without graphite 9 of the 15 precursors didn't decompose below 650 °C. Most of the processes that grew the metal burn the ligands of Ru, Rh or Ir, and none confirms the model's growth from a chloride, or of a silicide or an aluminide. The model also missed our pass mark on published processes for Co, Cu, Ni, Pt, W and four nitrides, with no silicide or aluminide among them. They were listed beforehand, but the model was then changed after runs on closely related cycles, and a few weren't calculated. In rev-vdW-DF2 it grew the metal in 13 of 15 that did (7 if every adsorbate crowds every other, and 4 in RPBE), though two of those were only a Cu precursor's own decomposition. The count stayed at 13 until more of nitrogen's steps were added, which made it 14, but that came after these results had been seen, so the gain is no test. It grew the metal in just 2 of 12 more that had been set aside as poorer tests. It grew a conducting nitride in 2 of 10 that did, and only from 450 °C. Of 28 that gave an oxide, another nitride or nothing, it wrongly grew the conductor in 11 (4 with that crowding), and nothing in 14. With O₂ or O₃ as the only co-reactant, all 12 processes of Co, Cu, Ni and W really gave oxides, but it gave the metal in 7. It was off by a mean 122 K (23% of the absolute temperature; +89 K with its sign) in 11 lowest reported temperatures of growth, most of all on the nitrides, against 79 K for guessing their median. In 11 temperatures of decomposition, many only bounds and none on Cu or Ni, it was off by 264 K (51%; +264 K), or 135 K (26%; +84 K) with graphite, against 66 K. Those figures count as 650 °C the 2 that didn't grow below that, and the 7 that didn't decompose (1 with graphite)."], "members": [{"member": "Ru(0001)", "note": "With shared crowding, 0 K. The precursor's own deposition leaves 75 K of rev-vdW-DF2's window if its carbon can also become graphite with no barrier. At 300 °C rev-vdW-DF2 favours solid C after Ru(EtCp)2, by 0.58 eV an atom; and RuO2 after O2, by 0.68 eV an atom. The model keeps such atoms on top, for another dose to remove, so a real film may be less pure, or that solid. The precursor's carbon has no sink in the model's main runs, so any that stays shuts the face, and limits the growth by assumption. A lack of deposition by the precursor alone, or a window's upper end, is therefore no sign that it's stable. In the other limit, if its carbon can also become graphite with no barrier, which may be too easy, the precursor alone first goes on depositing at 250 °C in rev-vdW-DF2. Only bare C atoms and chains become graphite, so any other fragments can jam the face, and delay that by over 100 K. RuO2 leaves as fast as its vapour pressure in the model allows at 500 °C in RPBE. That rate is an upper bound, and the pressure can be several powers of ten off, so any etching, onset or end of growth there is unsure. Up to 400 °C the film is etched as RuO4 in only some functionals (350 to 400 °C in RPBE), so that may be their error.", "rev-vdW-DF2": 250.0, "r²SCAN+rVV10": 225.0, "optB88-vdW": 250.0, "RPBE": 0.0}, {"member": "Ru(10-11)", "note": "With shared crowding, 75 K. The precursor's own deposition leaves 150 K of rev-vdW-DF2's window if its carbon can also become graphite with no barrier. At 300 °C rev-vdW-DF2 favours solid C after Ru(EtCp)2, by 0.47 eV an atom; and RuO2 after O2, by 0.68 eV an atom. The model keeps such atoms on top, for another dose to remove, so a real film may be less pure, or that solid. The precursor's carbon has no sink in the model's main runs, so any that stays shuts the face, and limits the growth by assumption. A lack of deposition by the precursor alone, or a window's upper end, is therefore no sign that it's stable. In the other limit, if its carbon can also become graphite with no barrier, which may be too easy, the precursor alone first goes on depositing at 325 °C in rev-vdW-DF2. Only bare C atoms and chains become graphite, so any other fragments can jam the face, and delay that by over 100 K. RuO3 leaves as fast as its vapour pressure in the model allows at 625 to 650 °C in r²SCAN+rVV10. That rate is an upper bound, and the pressure can be several powers of ten off, so any etching, onset or end of growth there is unsure. Up to 400 °C the film is etched as RuO4 in only some functionals (325 to 400 °C in RPBE), so that may be their error. Near or below the simulated amounts of O*, DFT's layers rebuild the face or react, so their saturation is unsure, and a real face may go on reacting.", "rev-vdW-DF2": 250.0, "r²SCAN+rVV10": 225.0, "optB88-vdW": 225.0, "RPBE": 0.0}, {"member": "Ru(10-15)", "note": "With shared crowding, 125 K. The precursor's own deposition leaves 125 K of rev-vdW-DF2's window if its carbon can also become graphite with no barrier. At 300 °C rev-vdW-DF2 favours solid C after Ru(EtCp)2, by 0.49 eV an atom; and RuO2 after O2, by 0.68 eV an atom. The model keeps such atoms on top, for another dose to remove, so a real film may be less pure, or that solid. In the model all sites are alike, and each fragment and top has the best place that was found, so on this face every site can act as the step's edge, and the terraces have no paths of their own. As the precursor lands, a ligand already lets go of much of its hold on the metal, so its binding includes that, and its first barriers aren't those of the whole molecule. Whether a search finds such a form is partly chance, and can make similar precursors' binding differ by over 2 eV. The precursor's carbon has no sink in the model's main runs, so any that stays shuts the face, and limits the growth by assumption. A lack of deposition by the precursor alone, or a window's upper end, is therefore no sign that it's stable. In the other limit, if its carbon can also become graphite with no barrier, which may be too easy, the precursor alone first goes on depositing at 300 °C in rev-vdW-DF2. Only bare C atoms and chains become graphite, so any other fragments can jam the face, and delay that by over 100 K. RuO2 or RuO3 leaves as fast as its vapour pressure in the model allows at 550 to 650 °C in rev-vdW-DF2; 600 to 650 °C in r²SCAN+rVV10; 525 to 650 °C in optB88-vdW; 400 to 575 °C in RPBE. That rate is an upper bound, and the pressure can be several powers of ten off, so any etching, onset or end of growth there is unsure. Up to 400 °C the film is etched as RuO4 in only some functionals (200 to 400 °C in RPBE), so that may be their error.", "rev-vdW-DF2": 250.0, "r²SCAN+rVV10": 225.0, "optB88-vdW": 250.0, "RPBE": 0.0}], "agreement": {"margin": 25.0, "all methods but RPBE": {"on_each_member's_sign": {"agree": 3, "disagree": 0}, "on_each_pair's_order": {"agree": 0, "disagree": 0, "too_close_to_tell": 3}}, "all methods": {"on_each_member's_sign": {"agree": 0, "disagree": 0, "too_close_to_tell": 3}, "on_each_pair's_order": {"agree": 0, "disagree": 0, "too_close_to_tell": 3}}, "r²SCAN+rVV10 against rev-vdW-DF2": {"on_each_member's_sign": {"agree": 3, "disagree": 0}, "on_each_pair's_order": {"agree": 0, "disagree": 0, "too_close_to_tell": 3}, "mean_difference": -25.0, "mean_absolute_difference_as_percent_of_the_mean_size": 10.0, "mean_absolute_difference_in_changes_between_members_as_percent_of_their_mean_size": null}, "optB88-vdW against rev-vdW-DF2": {"on_each_member's_sign": {"agree": 3, "disagree": 0}, "on_each_pair's_order": {"agree": 0, "disagree": 0, "too_close_to_tell": 3}, "mean_difference": -8.33, "mean_absolute_difference_as_percent_of_the_mean_size": 3.3, "mean_absolute_difference_in_changes_between_members_as_percent_of_their_mean_size": null}, "RPBE against rev-vdW-DF2": {"on_each_member's_sign": {"agree": 0, "disagree": 0, "too_close_to_tell": 3}, "on_each_pair's_order": {"agree": 0, "disagree": 0, "too_close_to_tell": 3}, "mean_difference": -250.0, "mean_absolute_difference_as_percent_of_the_mean_size": 100.0, "mean_absolute_difference_in_changes_between_members_as_percent_of_their_mean_size": null}}}]}